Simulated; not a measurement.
{"reaction": "HfCl2I2 + HI → HfClI3 + HCl", "what": "Protolysis in the gas: the I of HI takes the place of Cl on Hf, and that leaves with its H.", "about": "One reaction of two uncharged molecules in the gas. The first is a precursor for atomic layer or chemical vapour deposition, a fragment of one or the product of its earlier exchanges, and the other a co-reactant, etchant, by-product or radical that it may meet. Such reactions run where doses overlap, and are only analogues of those on a surface. The reaction was listed by rule, so the same pair may react faster in another way, and its molecules may never have been made. Each is taken as a monomer, though some, such as BH3 and many of Al's, dimerise. Formulas show which atoms are joined, and no multiple bonds.", "method": {"program": "PySCF 2.15.1, in Gaussian basis sets with density fitting. Elements beyond Kr have scalar-relativistic core potentials, and lighter ones no relativity.", "search": "The learned potential OrbMol-v2 searched each molecule's shapes, conformers and spins. It sought the path from random guesses with the bonds half made, and by drawing the free molecules together, and followed each saddle down on both sides. Isomers of one complex are taken to interconvert freely.", "structures": "The lowest few forms of each molecule and the lowest path's saddles were relaxed in ωB97X-D3(BJ), in def2-TZVP with def2-SVP on C and H. So were that path's intermediates, and the reactants' complex and the deepest one where the potential binds them by over 34 kJ/mol, in one whole spin. That functional also gave the harmonic vibrations (by finite differences), the dipoles, the Mayer bond orders and the Hirshfeld charges, whose free atoms are spherical, spin-restricted Hartree–Fock ones.", "energies": "Single points on those structures in def2-TZVPD, with no counterpoise correction. ωB97M-V is the main method, and each molecule has the spin that is lowest in it. Open shells are unrestricted, and so is a singlet saddle, pair's complex or molecule with a partly filled d shell, where ωB97X-D3(BJ) finds that lower. Those states were tested for stability only in that functional, from which the others start. The d⁰ molecules of Cr, Ru and Os were tested too, unless a doubt says otherwise, but are taken as open shells only where all four functionals prefer that by 8 kJ/mol or more, since exact exchange favours it. Other singlet molecules are restricted and untested. r²SCAN has no exact exchange, and usually puts barriers too low. Spin–orbit coupling is left out, but for the levels of free O, OH and halogen atoms, which are from separate first-order PBE0 runs in our DFT code.", "CCSD(T)": "On restricted Hartree–Fock orbitals with a frozen core, in def2-TZVPP, plus MP2's change on going to def2-QZVPP. It isn't extrapolated to a complete basis. Transition metals' outer s and p shells, and the d shells of Ga to Br and In to I, are correlated in these valence bases with no counterpoise correction, which overbinds their saddles and complexes (by up to 26 kJ/mol, or 39%, in a few tests in MP2).", "thermal_terms": "Ideal gases at 1 bar, of rigid rotors with unscaled harmonic vibrations, each in one conformer. The entropy of modes under about 100 cm⁻¹ is damped by Grimme's formula. All the methods share these terms.", "rates": "Transition-state theory from the free reactants over each saddle, with Eckart's tunnelling. That is in series with their meeting, as hard spheres 5 Å across, and with the products' parting, by detailed balance with such a meeting (or for a single product, with its falling apart at kT/h). They're forward rates, in the limit of high pressure, with any complex in a steady state. An error of 10 kJ/mol changes one eightfold at 300 °C. The shared entropies' error can be tenfold too, and isn't in the spread."}, "known_errors": ["Against measurements on small molecules, ωB97M-V missed three of our five marks. Its reaction enthalpies are off by 7 kJ/mol on average (8%) in 27 cases with no transition metal, which passed, and by 20 (24%) in 14 with one, which missed. Its 16 rates of abstraction are off threefold on average, which passed. Its 12 other rates are off twentyfold, and their changes between like cases by 106%, which missed. The worst are its only two of transition metals: Ti(NMe2)4 with NH3 is ten million times too slow, for no known reason, and Fe(CO)4 with H2, which changes spin, 20,000 times too fast. Its 20 activation energies are off by 7 kJ/mol (42%), which missed. In that order CCSD(T), which lacks that Ti case, is off by 6%, 16%, elevenfold, eightfold and 21%. Four more cases have no calculated rate. Nearly all the rates are of silanes and germanes, and none is of Mo, W, Ru, Rh or Ir, nor of an exchange between centres, a silylation, an addition to an oxo or a transfer of O.", "In 47 random cases with a rate, most of them small, a separate search from other random starts gave one over ten times higher in 1 (2%), by 300,000 times, and over ten times lower in 2.", "DFT refines only the potential's lowest saddle for a stage, unless that fails. "], "molecules": {"HfCl2I2": {"spin": "singlet", "reacting_bonds": ["Hf–Cl 2.31 Å, order 1.19"], "charges_e": ["Hf +0.52"], "dipole_D": 0.5, "symmetry_number": 2}, "HI": {"spin": "singlet", "reacting_bonds": ["H–I 1.61 Å, order 0.99"], "dipole_D": 0.51, "symmetry_number": 1}, "HfClI3": {"spin": "singlet", "reacting_bonds": ["Hf–I 2.64 Å, order 1.24"], "charges_e": ["Hf +0.45"], "dipole_D": 0.43, "symmetry_number": 3}, "HCl": {"spin": "singlet", "reacting_bonds": ["H–Cl 1.28 Å, order 0.99"], "dipole_D": 1.26, "symmetry_number": 1}}, "reaction_enthalpy_at_298_K_kJ_mol": {"ωB97M-V": 18.7, "PW6B95-D3(BJ)": 13.4, "PBE0-D3(BJ)": 12.7, "r²SCAN-D4": 18.0, "CCSD(T)": 10.9, "range": "7.8 kJ/mol, 53% of their mean size", "signs": "agree"}, "of_which_zero_point_kJ_mol": 2.2, "reaction_entropy_at_298_K_J_mol_K": -9.7, "ωB97M-V_reaction_free_energy_at_1_bar_kJ_mol": {"100 °C": 22.5, "200 °C": 23.8, "300 °C": 25.1, "400 °C": 26.4}, "paths": [{"whole_spin": "singlet", "tries": 192, "path": "The lowest found. A lower one may exist.", "stages": [{"saddle_between": "the reactants' complex and the products' complex, by descents in DFT", "imaginary_mode_cm-1": "474i", "enthalpy_over_the_free_reactants_at_298_K_kJ_mol": {"ωB97M-V": 44.4, "PW6B95-D3(BJ)": 32.5, "PBE0-D3(BJ)": 23.6, "r²SCAN-D4": 25.9, "CCSD(T)": 36.1, "range": "20.8 kJ/mol, 64% of their mean size", "signs": "agree"}, "of_which_zero_point_kJ_mol": -3.0, "entropy_at_298_K_J_mol_K": -143.6, "parting": ["Hf–Cl 2.53 Å, order 0.68", "H–I 1.83 Å, order 0.54"], "forming": ["Hf–I 2.93 Å, order 0.59", "H–Cl 1.61 Å, order 0.38"], "charge_on_the_first_reactants_atoms_e": -0.06, "structure_Å": "Hf 0.00 0.00 0.00; Cl 0.14 2.50 -0.38; Cl -1.74 -1.52 0.18; I 0.49 -0.29 -2.60; I 2.18 -1.01 1.08; I -0.96 1.23 2.47; H -0.39 2.33 1.13"}]}], "rates": {"°C": [100, 200, 300, 400], "log10_rate_constant_cm3_per_molecule_and_s": {"ωB97M-V": [-20.1, -18.6, -17.7, -17.0], "PW6B95-D3(BJ)": [-18.4, -17.3, -16.6, -16.0], "PBE0-D3(BJ)": [-17.2, -16.4, -15.8, -15.3], "r²SCAN-D4": [-17.5, -16.6, -16.0, -15.5], "CCSD(T)": [-18.9, -17.7, -16.9, -16.3], "range": [2.9, 2.2, 1.9, 1.7]}, "ωB97M-V_log10_chance_per_collision": [-10.4, -9.0, -8.1, -7.4], "ωB97M-V_limited_at_300_°C_by": "a saddle", "ωB97M-V_tunnelling_factor_at_the_highest_saddle": [1.2, 1.1, 1.1, 1.1]}, "run_times": ["search over shapes, conformers and spins, with the learned potential OrbMol-v2, 4 runs (2 to 5 atoms): 7 to 18 s each on 4 vCPUs (AMD EPYC, Intel Xeon).", "ωB97X-D3(BJ) relaxations and vibrations, and single points in four functionals, in PySCF, 2 runs (5 atoms): 257 to 312 s each on 8 vCPUs (AMD EPYC).", "ωB97X-D3(BJ) relaxations and vibrations, and single points in four functionals, in PySCF, 2 runs (2 atoms): 8 to 11 s each on 4 vCPUs (AMD EPYC).", "search for a reaction's path, with the learned potential OrbMol-v2, 2 runs (7 atoms): 146 to 172 s each on 16 vCPUs (AMD EPYC).", "ωB97X-D3(BJ) saddle search and vibrations, and single points in four functionals, in PySCF (7 atoms): 2,518 s on 8 vCPUs (Intel Xeon).", "CCSD(T) in a triple-zeta basis, and MP2 in that and a quadruple-zeta one, in PySCF, 3 runs (5 to 7 atoms): 844 to 2,721 s each on 16 vCPUs (AMD EPYC).", "CCSD(T) in a triple-zeta basis, and MP2 in that and a quadruple-zeta one, in PySCF, 2 runs (2 atoms): 4 to 5 s each on 4 vCPUs (AMD EPYC)."]}